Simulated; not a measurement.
{"series": "Wet etching by water, helped by NH₃, with 3 further water molecules: SiF₃ bound to a bridging C", "what_changes": "the group that leaves", "about": "These values are gathered from the members' own records, and the series may have further members that aren't given here. A pair of members is compared in the methods that have both. The methods disagree on it if two put it in opposite orders, each by more than any stated margin, and it's otherwise too close to tell if one is within that margin. Signs are counted likewise. A percentage is null where the mean size is within the margin. Agreement between methods doesn't show that they're right.", "quantities": [{"quantity": "the free-energy barrier at 25 °C, in kJ/mol, as the largest rise from the separate reactants, their complex or an intermediate", "methods_and_checks": ["Each cluster is a free molecule, whose name gives the bond that breaks after a dash, or as atoms 1 and 2 of its SMILES, and one step's rate isn't a film's etch rate. The functionals' values are def2-TZVPD single points by PySCF 2.15.1, in SMD water unless another continuum is named, on B3LYP-D4's structures, which a learned potential proposed, and with B3LYP-D4's vibrations. Any CCSD(T) is Psi4 1.11's DLPNO, with MP2's correction to the basis limit and ωB97M-V's solvation. The separate reactants are the cluster alone, and the etchant with its waters, each at 1 mol/L but for water, which is pure. Every method's barrier is along the path whose top is the lowest found by ωB97M-V, though it may start from a minimum beside that path, and every method's highest free energy is on that same path, which needn't be the lowest by the other methods. These calculations missed their check against measurements. ωB97M-V's barriers are 13 kJ/mol (17%) off on average for molecules in water, and order 49 of 53 clearly different pairs rightly, but its differences are about as far off as the measured ones are large. Against films' etch rates it's 27 kJ/mol (30%) off for Si, Ge and their compounds, and 44 (54%) too low for metals' oxides. It orders only 24 of 35 clear pairs of films rightly, and wrongly makes nitride faster than silica in dilute HF, and Ge slower than Si in H₂O₂.", "Water's own path also runs in such a bath, so a barrier above water's doesn't mean that this etchant slows the step."], "members": [{"member": "SiF₃–CH₃", "note": "Associative.", "ωB97M-V": 144.0, "PBE0-D3(BJ)": 140.3, "r²SCAN-D4": 131.1, "LC-ωPBE-D3(BJ)": 141.0, "CCSD(T)": 150.6, "ωB97M-V in C-PCM": 139.5}, {"member": "SiF₃–CH₂SiH₃", "note": "Associative.", "ωB97M-V": 135.2, "PBE0-D3(BJ)": 130.5, "r²SCAN-D4": 121.9, "LC-ωPBE-D3(BJ)": 135.2, "ωB97M-V in C-PCM": 132.6}], "agreement": {"margin": 4.0, "all methods": {"on_each_member's_sign": {"agree": 2, "disagree": 0}, "on_each_pair's_order": {"agree": 1, "disagree": 0}}, "PBE0-D3(BJ) against ωB97M-V": {"on_each_member's_sign": {"agree": 2, "disagree": 0}, "on_each_pair's_order": {"agree": 1, "disagree": 0}, "mean_difference": -4.2, "mean_absolute_difference_as_percent_of_the_mean_size": 3.0, "mean_absolute_difference_in_changes_between_members_as_percent_of_their_mean_size": 11.4}, "r²SCAN-D4 against ωB97M-V": {"on_each_member's_sign": {"agree": 2, "disagree": 0}, "on_each_pair's_order": {"agree": 1, "disagree": 0}, "mean_difference": -13.1, "mean_absolute_difference_as_percent_of_the_mean_size": 9.4, "mean_absolute_difference_in_changes_between_members_as_percent_of_their_mean_size": 4.5}, "LC-ωPBE-D3(BJ) against ωB97M-V": {"on_each_member's_sign": {"agree": 2, "disagree": 0}, "on_each_pair's_order": {"agree": 1, "disagree": 0}, "mean_difference": -1.5, "mean_absolute_difference_as_percent_of_the_mean_size": 1.1, "mean_absolute_difference_in_changes_between_members_as_percent_of_their_mean_size": 34.1}, "ωB97M-V in C-PCM against ωB97M-V": {"on_each_member's_sign": {"agree": 2, "disagree": 0}, "on_each_pair's_order": {"agree": 1, "disagree": 0}, "mean_difference": -3.55, "mean_absolute_difference_as_percent_of_the_mean_size": 2.5, "mean_absolute_difference_in_changes_between_members_as_percent_of_their_mean_size": 21.6}}}, {"quantity": "the path's highest free energy above the separate reactants at 25 °C, in kJ/mol", "methods_and_checks": ["Each cluster is a free molecule, whose name gives the bond that breaks after a dash, or as atoms 1 and 2 of its SMILES, and one step's rate isn't a film's etch rate. The functionals' values are def2-TZVPD single points by PySCF 2.15.1, in SMD water unless another continuum is named, on B3LYP-D4's structures, which a learned potential proposed, and with B3LYP-D4's vibrations. Any CCSD(T) is Psi4 1.11's DLPNO, with MP2's correction to the basis limit and ωB97M-V's solvation. The separate reactants are the cluster alone, and the etchant with its waters, each at 1 mol/L but for water, which is pure. Every method's barrier is along the path whose top is the lowest found by ωB97M-V, though it may start from a minimum beside that path, and every method's highest free energy is on that same path, which needn't be the lowest by the other methods. These calculations missed their check against measurements. ωB97M-V's barriers are 13 kJ/mol (17%) off on average for molecules in water, and order 49 of 53 clearly different pairs rightly, but its differences are about as far off as the measured ones are large. Against films' etch rates it's 27 kJ/mol (30%) off for Si, Ge and their compounds, and 44 (54%) too low for metals' oxides. It orders only 24 of 35 clear pairs of films rightly, and wrongly makes nitride faster than silica in dilute HF, and Ge slower than Si in H₂O₂.", "Water's own path also runs in such a bath, so a barrier above water's doesn't mean that this etchant slows the step."], "members": [{"member": "SiF₃–CH₃", "ωB97M-V": 131.3, "PBE0-D3(BJ)": 131.2, "r²SCAN-D4": 115.1, "LC-ωPBE-D3(BJ)": 127.9, "CCSD(T)": 147.3, "ωB97M-V in C-PCM": 133.7}, {"member": "SiF₃–CH₂SiH₃", "ωB97M-V": 117.2, "PBE0-D3(BJ)": 116.2, "r²SCAN-D4": 100.4, "LC-ωPBE-D3(BJ)": 116.6, "ωB97M-V in C-PCM": 121.4}], "agreement": {"margin": 4.0, "all methods": {"on_each_member's_sign": {"agree": 2, "disagree": 0}, "on_each_pair's_order": {"agree": 1, "disagree": 0}}, "PBE0-D3(BJ) against ωB97M-V": {"on_each_member's_sign": {"agree": 2, "disagree": 0}, "on_each_pair's_order": {"agree": 1, "disagree": 0}, "mean_difference": -0.55, "mean_absolute_difference_as_percent_of_the_mean_size": 0.4, "mean_absolute_difference_in_changes_between_members_as_percent_of_their_mean_size": 6.4}, "r²SCAN-D4 against ωB97M-V": {"on_each_member's_sign": {"agree": 2, "disagree": 0}, "on_each_pair's_order": {"agree": 1, "disagree": 0}, "mean_difference": -16.5, "mean_absolute_difference_as_percent_of_the_mean_size": 13.3, "mean_absolute_difference_in_changes_between_members_as_percent_of_their_mean_size": 4.3}, "LC-ωPBE-D3(BJ) against ωB97M-V": {"on_each_member's_sign": {"agree": 2, "disagree": 0}, "on_each_pair's_order": {"agree": 1, "disagree": 0}, "mean_difference": -2.0, "mean_absolute_difference_as_percent_of_the_mean_size": 1.6, "mean_absolute_difference_in_changes_between_members_as_percent_of_their_mean_size": 19.9}, "ωB97M-V in C-PCM against ωB97M-V": {"on_each_member's_sign": {"agree": 2, "disagree": 0}, "on_each_pair's_order": {"agree": 1, "disagree": 0}, "mean_difference": 3.3, "mean_absolute_difference_as_percent_of_the_mean_size": 2.7, "mean_absolute_difference_in_changes_between_members_as_percent_of_their_mean_size": 12.8}}}]}